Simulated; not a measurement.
{"material": "P2₁/m ZrS₃(001) on F-43m SiC(110)", "family": "junctions of semiconductors and insulators", "design": {"substrate": "SiC", "film": "ZrS3", "fit": 1}, "method": "One abrupt interface between two stoichiometric slabs in vacuum, at 0 K, with the film strained to the substrate. Indices are on the axes of each space group's standard setting. Each crystal was relaxed beforehand in r²SCAN+rVV10 in VASP. The learned potential PET-MAD ranked its faces and endings, and with D3 chose the arrangement, and but for magnetic metals and some other magnets set the film's thinning and inner displacements and each slab's far face, which DFT holds as they are. r²SCAN+rVV10 in our DFT code (PAW, 480 eV, dipole correction) relaxed up to 6 Å on each side of the interface, and the same atoms of each slab alone, for up to three pairs of endings. The values are those of the pair with the highest work of separation less the cost of its two cuts, which is the potential's less what the bare slabs gain in DFT. Band edges are those of the unstrained bulk crystals in HSE06, plus any spin–orbit shift from r²SCAN in VASP, lined up by the atoms' potentials in each slab's middle, and followed to the interface along any field there.", "check_against_measurements": {"summary": "The valence offsets were compared with published measurements on 103 pairs, whatever face was measured, and the conduction offsets on 40, many of them derived from measured gaps. They were 0.91 and 0.93 eV off (root mean square). Half of the valence offsets were within 0.38 eV, but 19 missed by over 1 eV, and the worst by 3.9 eV. Sorted afterwards, those with a face that is said to be made neutral by a partly filled plane, or with a warning of a field, did no better than predicting no change, and those with a gap of over 6 eV were about 1.2 eV off. The work and the dipole are unchecked. About a fifth of the library was added after this comparison: most of its magnets, ordered alloys and semimetals, every crystal of over 24 atoms, and those with Pr, Nd or a noble gas.", "properties": {"valence offset": {"bar": "missed, with a mean error in a change of 0.92 eV, against a bar of 0.35 and 1.76 for predicting no change", "least_change_taken_as_resolved": "0.95 eV"}, "conduction offset": {"bar": "missed, with a mean error in a change of 0.70 eV, against a bar of 0.35 and 1.42 for predicting no change", "least_change_taken_as_resolved": "0.95 eV"}}}, "known_limit": "Our DFT code often warns that a k-mesh, which is shifted off Γ, lacks the crystal's symmetry. For 107 bulk crystals with that warning, the HSE06 gaps were within 0.1 eV of VASP's. Its effect on the slabs is untested.", "warnings": ["Nothing tests how far the two crystals would react in time, or whether this interface could be grown. Other faces, endings or oxygen contents can give very different values."], "caution": "Some of these results are doubtful; see the notes after them.", "substrate": {"formula": "SiC", "space_group": "F-43m", "lattice_lengths_A": [4.35, 4.35, 4.35], "face": "(110)", "cells_in_the_ending": 1, "outer_planes_before_relaxing": "SiC, SiC at 1.5 Å", "on_the_relaxed_bare_face": "each element's outermost atom lies at a depth of 0.0 Å for C and 0.2 Å for Si", "hse06_gap_eV": 2.22, "r2scan_rvv10_gap_without_spin_orbit_coupling_eV": 1.68, "spin_orbit_coupling_included": false, "bare_ionisation_energy_eV": 6.71, "bare_electron_affinity_eV": 4.49}, "film": {"formula": "ZrS3", "space_group": "P2_1/m", "lattice_lengths_A": [5.143, 3.637, 9.022], "face": "(001)", "cells_in_the_ending": 1, "outer_planes_before_relaxing": "S₂, Zr at 1.6 Å, S at 2.5 Å", "on_the_relaxed_bare_face": "each element's outermost atom lies at a depth of 0.0 Å for S and 1.6 Å for Zr", "note": "The lattice lengths are the unstrained crystal's, and the bare levels the strained film's.", "hse06_gap_eV": 1.97, "r2scan_rvv10_gap_without_spin_orbit_coupling_eV": 1.43, "spin_orbit_coupling_included": true, "bare_ionisation_energy_eV": 6.52, "bare_electron_affinity_eV": 4.55}, "fit": "3 cells of ZrS₃(001) on 4 of SiC(110), with [1-10] along [1-10], in 53.5 Å² and 168 atoms; the film is strained by −2.3% and −2.3% in the plane and +1.8% along its normal", "values": {"valence_offset_eV": 0.23, "conduction_offset_eV": -0.03, "work_of_separation_J_per_m2": 0.79, "shortest_distance_across_A": 1.85, "interface_dipole_eV": 0.03, "alignment": "between types I and II, as the two conduction edges are nearly level"}, "standard_errors": {}, "definitions": {"valence_offset_eV": "The film's valence edge less the substrate's.", "conduction_offset_eV": "The film's conduction edge less the substrate's.", "work_of_separation_J_per_m2": "The energy to part the interface into two relaxed slabs, with the film still strained.", "shortest_distance_across_A": "The shortest distance between an atom of the substrate and one of the film.", "interface_dipole_eV": "How far joining raises the film's levels against the substrate's, from where a common vacuum level puts them."}, "search": ["the learned potential PET-MAD, with D3's dispersion, relaxed 32 placings, and has a work of separation of 0.88 J/m² for this one", "SiC ends, before relaxing and in one cell of its face, in SiC, SiC at 1.5 Å", "ZrS₃ ends, before relaxing and in one cell of its face, in S₂, Zr at 1.6 Å, S at 2.5 Å"], "other_endings": [], "bonding": "shortest distance across 1.85 Å (S–C, the film's atom first); contacts within 1.17 times their covalent radii and 0.7 Å of both atoms' shortest: S–C 3.7 per nm² at 1.85–1.89 Å, S–Si 7.5 per nm² at 2.21–2.35 Å", "structure": {"cell_A": [[6.152, 0.0, 0.0], [0.0, 8.701, 0.0], [0.0, 0.0, 56.0]], "symbols": "Si C Si C Si C Si C Si C Si C Si C Si C Si C Si C Si C Si C Si C Si C Si C Si C Si C Si C Si C Si C Si C Si C Si C Si C Si C Si C Si C Si C Si C Si C Si C Si C Si C Si C Si C Si C Si C Si C Si C Si C Si C Si C Si C Si C Si C Si C Si C Si C S S Zr S S Zr S S S S Zr S S Zr S S S S Zr S S Zr S S S S Zr S S Zr S S S S Zr S S Zr S S S S Zr S S Zr S S S S Zr S S Zr S S S S Zr S S Zr S S S S Zr S S Zr S S", "substrate_atoms": 96, "positions_from_the_learned_potential_A": [[1.53, 1.95, 6.75], [6.15, 1.13, 6.52], [6.15, 0.0, 7.99], [1.54, 3.29, 8.02], [1.54, 2.17, 9.59], [6.15, 1.08, 9.57], [6.15, 0.0, 11.11], [1.54, 3.27, 11.11], [1.54, 2.18, 12.65], [0.0, 1.09, 12.65], [0.0, 0.0, 14.18], [1.54, 3.26, 14.18], [1.54, 2.18, 15.72], [0.0, 1.09, 15.72], [0.0, 0.0, 17.26], [1.54, 3.26, 17.26], [1.54, 2.17, 18.8], [0.0, 1.09, 18.81], [6.15, 0.0, 20.34], [1.54, 3.26, 20.36], [1.54, 2.17, 21.91], [0.01, 1.12, 21.92], [6.06, 8.58, 23.31], [1.54, 3.35, 23.46], [1.53, 6.3, 6.75], [6.15, 5.48, 6.52], [6.15, 4.35, 7.99], [1.54, 7.64, 8.02], [1.54, 6.52, 9.59], [6.15, 5.43, 9.57], [6.15, 4.35, 11.11], [1.54, 7.62, 11.11], [1.54, 6.53, 12.65], [0.0, 5.44, 12.65], [0.0, 4.35, 14.18], [1.54, 7.61, 14.18], [1.54, 6.53, 15.72], [0.0, 5.44, 15.72], [0.0, 4.35, 17.26], [1.54, 7.61, 17.26], [1.54, 6.53, 18.8], [0.0, 5.44, 18.8], [0.0, 4.35, 20.34], [1.54, 7.62, 20.37], [1.55, 6.51, 21.9], [0.01, 5.45, 21.91], [6.05, 4.25, 23.34], [1.58, 7.7, 23.45], [4.61, 1.95, 6.75], [3.07, 1.13, 6.52], [3.08, 0.0, 7.99], [4.61, 3.29, 8.02], [4.61, 2.17, 9.59], [3.07, 1.08, 9.57], [3.08, 0.0, 11.11], [4.61, 3.27, 11.11], [4.61, 2.18, 12.65], [3.08, 1.09, 12.65], [3.08, 0.0, 14.18], [4.61, 3.26, 14.18], [4.61, 2.18, 15.72], [3.08, 1.09, 15.72], [3.08, 0.0, 17.26], [4.61, 3.26, 17.26], [4.62, 2.17, 18.78], [3.07, 1.09, 18.79], [3.08, 8.7, 20.32], [4.62, 3.26, 20.3], [4.6, 2.19, 21.85], [3.06, 1.12, 21.85], [3.2, 8.68, 23.29], [4.57, 3.29, 23.24], [4.61, 6.3, 6.75], [3.07, 5.48, 6.52], [3.08, 4.35, 7.99], [4.61, 7.64, 8.02], [4.61, 6.52, 9.59], [3.07, 5.43, 9.57], [3.08, 4.35, 11.11], [4.61, 7.62, 11.11], [4.61, 6.53, 12.65], [3.08, 5.44, 12.65], [3.08, 4.35, 14.18], [4.61, 7.61, 14.18], [4.61, 6.53, 15.72], [3.08, 5.44, 15.72], [3.08, 4.35, 17.26], [4.61, 7.61, 17.26], [4.62, 6.52, 18.78], [3.07, 5.44, 18.79], [3.08, 4.34, 20.31], [4.62, 7.61, 20.29], [4.61, 6.52, 21.82], [3.06, 5.46, 21.83], [3.15, 4.33, 23.28], [4.59, 7.62, 23.2], [5.03, 2.64, 49.47], [2.61, 4.35, 49.48], [2.8, 6.39, 47.88], [4.85, 4.94, 46.95], [1.78, 4.94, 45.99], [3.83, 3.49, 45.06], [4.01, 5.55, 43.47], [5.69, 4.35, 43.45], [1.87, 4.89, 40.37], [3.55, 3.69, 40.37], [3.73, 5.74, 38.78], [5.78, 4.28, 37.85], [2.71, 4.29, 36.88], [4.76, 2.83, 35.95], [4.94, 4.89, 34.37], [2.52, 6.59, 34.35], [2.8, 4.23, 31.27], [4.48, 3.03, 31.27], [4.66, 5.08, 29.67], [2.61, 6.54, 28.72], [3.62, 3.61, 27.75], [1.58, 5.03, 26.9], [5.72, 4.63, 25.46], [3.34, 5.68, 25.16], [0.93, 5.54, 49.47], [4.66, 7.25, 49.48], [4.85, 0.59, 47.88], [0.75, 7.84, 46.95], [3.83, 7.84, 45.99], [5.88, 6.39, 45.06], [6.06, 8.45, 43.47], [1.59, 7.25, 43.45], [3.92, 7.79, 40.37], [5.6, 6.59, 40.37], [5.78, 8.64, 38.78], [1.68, 7.18, 37.85], [4.76, 7.19, 36.88], [0.65, 5.73, 35.95], [0.84, 7.79, 34.37], [4.57, 0.79, 34.35], [4.85, 7.13, 31.27], [0.38, 5.93, 31.27], [0.56, 7.98, 29.67], [4.67, 0.75, 28.65], [5.69, 6.54, 27.8], [3.66, 7.95, 26.84], [1.61, 7.18, 25.22], [5.88, 0.06, 25.49], [2.98, 8.44, 49.47], [0.56, 1.45, 49.48], [0.75, 3.49, 47.88], [2.8, 2.04, 46.95], [5.88, 2.04, 45.99], [1.77, 0.59, 45.06], [1.96, 2.64, 43.47], [3.64, 1.45, 43.45], [5.97, 1.99, 40.37], [1.5, 0.79, 40.37], [1.68, 2.84, 38.78], [3.73, 1.38, 37.85], [0.66, 1.39, 36.88], [2.7, 8.63, 35.95], [2.89, 1.99, 34.37], [0.46, 3.69, 34.35], [0.75, 1.33, 31.27], [2.43, 0.13, 31.27], [2.61, 2.18, 29.67], [0.53, 3.57, 28.71], [1.61, 0.74, 27.78], [5.65, 2.27, 26.72], [3.52, 1.18, 25.18], [1.59, 2.78, 25.2]], "relaxed_positions_A": [[1.53, 1.95, 6.75], [6.15, 1.13, 6.52], [6.15, 0.0, 7.99], [1.54, 3.29, 8.02], [1.54, 2.17, 9.59], [6.15, 1.08, 9.57], [6.15, 0.0, 11.11], [1.54, 3.27, 11.11], [1.54, 2.18, 12.65], [0.0, 1.09, 12.65], [0.0, 0.0, 14.18], [1.54, 3.26, 14.18], [1.54, 2.18, 15.72], [0.0, 1.09, 15.72], [0.0, 0.0, 17.26], [1.54, 3.26, 17.26], [1.54, 2.18, 18.81], [0.0, 1.09, 18.81], [6.15, 0.0, 20.35], [1.54, 3.26, 20.37], [1.54, 2.17, 21.92], [0.01, 1.11, 21.93], [6.07, 8.57, 23.33], [1.55, 3.36, 23.49], [1.53, 6.3, 6.75], [6.15, 5.48, 6.52], [6.15, 4.35, 7.99], [1.54, 7.64, 8.02], [1.54, 6.52, 9.59], [6.15, 5.43, 9.57], [6.15, 4.35, 11.11], [1.54, 7.62, 11.11], [1.54, 6.53, 12.65], [0.0, 5.44, 12.65], [0.0, 4.35, 14.18], [1.54, 7.61, 14.18], [1.54, 6.53, 15.72], [0.0, 5.44, 15.72], [0.0, 4.35, 17.26], [1.54, 7.61, 17.26], [1.54, 6.53, 18.81], [0.0, 5.44, 18.81], [0.0, 4.35, 20.35], [1.53, 7.62, 20.37], [1.55, 6.52, 21.92], [0.02, 5.45, 21.92], [6.05, 4.24, 23.36], [1.58, 7.7, 23.49], [4.61, 1.95, 6.75], [3.07, 1.13, 6.52], [3.08, 0.0, 7.99], [4.61, 3.29, 8.02], [4.61, 2.17, 9.59], [3.07, 1.08, 9.57], [3.08, 0.0, 11.11], [4.61, 3.27, 11.11], [4.61, 2.18, 12.65], [3.08, 1.09, 12.65], [3.08, 0.0, 14.18], [4.61, 3.26, 14.18], [4.61, 2.18, 15.72], [3.08, 1.09, 15.72], [3.08, 0.0, 17.26], [4.61, 3.26, 17.26], [4.62, 2.18, 18.79], [3.08, 1.09, 18.8], [3.08, 8.69, 20.33], [4.62, 3.26, 20.31], [4.6, 2.18, 21.86], [3.06, 1.1, 21.87], [3.2, 8.66, 23.32], [4.56, 3.27, 23.26], [4.61, 6.3, 6.75], [3.07, 5.48, 6.52], [3.08, 4.35, 7.99], [4.61, 7.64, 8.02], [4.61, 6.52, 9.59], [3.07, 5.43, 9.57], [3.08, 4.35, 11.11], [4.61, 7.62, 11.11], [4.61, 6.53, 12.65], [3.08, 5.44, 12.65], [3.08, 4.35, 14.18], [4.61, 7.61, 14.18], [4.61, 6.53, 15.72], [3.08, 5.44, 15.72], [3.08, 4.35, 17.26], [4.61, 7.61, 17.26], [4.62, 6.53, 18.79], [3.08, 5.44, 18.8], [3.08, 4.34, 20.33], [4.62, 7.61, 20.3], [4.61, 6.52, 21.84], [3.06, 5.46, 21.85], [3.16, 4.32, 23.31], [4.6, 7.59, 23.24], [5.04, 2.61, 49.53], [2.62, 4.32, 49.54], [2.81, 6.36, 47.94], [4.86, 4.91, 47.0], [1.78, 4.91, 46.05], [3.83, 3.46, 45.12], [4.02, 5.51, 43.53], [5.7, 4.31, 43.51], [1.88, 4.86, 40.43], [3.56, 3.66, 40.43], [3.74, 5.7, 38.84], [5.79, 4.25, 37.91], [2.72, 4.25, 36.94], [4.76, 2.8, 36.01], [4.95, 4.85, 34.42], [2.52, 6.55, 34.41], [2.81, 4.2, 31.33], [4.49, 3.0, 31.33], [4.67, 5.05, 29.73], [2.61, 6.48, 28.81], [3.64, 3.58, 27.83], [1.61, 5.02, 26.89], [5.68, 4.54, 25.52], [3.45, 5.66, 25.22], [0.94, 5.51, 49.53], [4.67, 7.22, 49.54], [4.86, 0.56, 47.94], [0.76, 7.81, 47.0], [3.84, 7.81, 46.05], [5.89, 6.36, 45.12], [6.07, 8.41, 43.53], [1.6, 7.21, 43.51], [3.93, 7.76, 40.43], [5.61, 6.56, 40.43], [5.79, 8.6, 38.84], [1.69, 7.15, 37.91], [4.77, 7.15, 36.94], [0.66, 5.7, 36.01], [0.85, 7.75, 34.42], [4.58, 0.75, 34.41], [4.86, 7.1, 31.33], [0.38, 5.9, 31.33], [0.57, 7.95, 29.73], [4.67, 0.71, 28.72], [5.69, 6.5, 27.86], [3.62, 7.85, 26.88], [1.6, 7.15, 25.3], [5.74, 0.08, 25.53], [2.99, 8.41, 49.53], [0.57, 1.42, 49.54], [0.76, 3.46, 47.94], [2.81, 2.01, 47.0], [5.89, 2.01, 46.05], [1.78, 0.56, 45.12], [1.97, 2.61, 43.53], [3.65, 1.41, 43.51], [5.98, 1.96, 40.43], [1.51, 0.76, 40.43], [1.69, 2.8, 38.84], [3.74, 1.35, 37.91], [0.66, 1.35, 36.94], [2.71, 8.6, 36.01], [2.9, 1.95, 34.42], [0.47, 3.65, 34.41], [0.75, 1.3, 31.33], [2.44, 0.1, 31.33], [2.62, 2.14, 29.73], [0.57, 3.58, 28.8], [1.61, 0.71, 27.84], [5.71, 2.26, 26.86], [3.64, 1.19, 25.24], [1.64, 2.71, 25.22]], "largest_force_eV_per_A": 0.06}, "notes_on_the_results": {"warnings": ["The joined cell has next to no gap in r²SCAN, so the offsets depend on how the states there are filled."]}, "run_times": ["structure search with the learned potential PET-MAD and D3 (168 atoms): 339 s on 16 vCPUs (AMD EPYC).", "r²SCAN+rVV10 potentials and edges of a bulk crystal in our DFT code, 2 runs (2 to 8 atoms): 6 to 8 s each on 16 vCPUs (AMD EPYC, Intel Xeon).", "HSE06 band edges of a bulk crystal in our DFT code, 2 runs (2 to 8 atoms): 8 to 9 s each on 16 vCPUs (AMD EPYC, Intel Xeon).", "r²SCAN+rVV10 relaxation of a slab in our DFT code, 3 runs (72 to 168 atoms): 41 to 678 s each on 16 vCPUs (AMD EPYC, Intel Xeon).", "r²SCAN+rVV10 single point of a slab in our DFT code, 3 runs (72 to 168 atoms): 50 to 190 s each on 16 vCPUs (AMD EPYC)."]}